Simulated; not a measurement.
{"material": "Pnma BaSi₂O₅(100) on F-43m CdTe(111)B", "family": "junctions of semiconductors and insulators", "design": {"substrate": "CdTe", "film": "BaSi2O5", "fit": 1}, "method": "One abrupt interface between two stoichiometric slabs in vacuum, at 0 K, with the film strained to the substrate. Indices are on the axes of each space group's standard setting. Each crystal was relaxed beforehand in r²SCAN+rVV10 in VASP. The learned potential PET-MAD ranked its faces and endings, and with D3 chose the arrangement, and but for magnetic metals and some other magnets set the film's thinning and inner displacements and each slab's far face, which DFT holds as they are. r²SCAN+rVV10 in our DFT code (PAW, 480 eV, dipole correction) relaxed up to 6 Å on each side of the interface, and the same atoms of each slab alone, for up to three pairs of endings. The values are those of the pair with the highest work of separation less the cost of its two cuts, which is the potential's less what the bare slabs gain in DFT. Band edges are those of the unstrained bulk crystals in HSE06, plus any spin–orbit shift from r²SCAN in VASP, lined up by the atoms' potentials in each slab's middle, and followed to the interface along any field there.", "check_against_measurements": {"summary": "The valence offsets were compared with published measurements on 103 pairs, whatever face was measured, and the conduction offsets on 40, many of them derived from measured gaps. They were 0.91 and 0.93 eV off (root mean square). Half of the valence offsets were within 0.38 eV, but 19 missed by over 1 eV, and the worst by 3.9 eV. Sorted afterwards, those with a face that is said to be made neutral by a partly filled plane, or with a warning of a field, did no better than predicting no change, and those with a gap of over 6 eV were about 1.2 eV off. The work and the dipole are unchecked. About a fifth of the library was added after this comparison: most of its magnets, ordered alloys and semimetals, every crystal of over 24 atoms, and those with Pr, Nd or a noble gas.", "properties": {"valence offset": {"bar": "missed, with a mean error in a change of 0.92 eV, against a bar of 0.35 and 1.76 for predicting no change", "least_change_taken_as_resolved": "0.95 eV"}, "conduction offset": {"bar": "missed, with a mean error in a change of 0.70 eV, against a bar of 0.35 and 1.42 for predicting no change", "least_change_taken_as_resolved": "0.95 eV"}}}, "known_limit": "Our DFT code often warns that a k-mesh, which is shifted off Γ, lacks the crystal's symmetry. For 107 bulk crystals with that warning, the HSE06 gaps were within 0.1 eV of VASP's. Its effect on the slabs is untested.", "warnings": ["Only those faces of BaSi₂O₅ that have small cells were tried, so it may have one of lower energy.", "Nothing tests how far the two crystals would react in time, or whether this interface could be grown. Other faces, endings or oxygen contents can give very different values."], "caution": "Some of these results are doubtful; see the notes after them.", "substrate": {"formula": "CdTe", "space_group": "F-43m", "lattice_lengths_A": [6.527, 6.527, 6.527], "face": "(111)B", "cells_in_the_ending": 4, "outer_planes_before_relaxing": "Cd, Te₄ at 2.8 Å", "on_the_relaxed_bare_face": "each element's outermost atom lies at a depth of 0.0 Å for Cd and 0.8 Å for Te", "hse06_gap_eV": 1.29, "r2scan_rvv10_gap_without_spin_orbit_coupling_eV": 1.17, "spin_orbit_coupling_included": true, "bare_ionisation_energy_eV": 5.24, "bare_electron_affinity_eV": 3.95}, "film": {"formula": "BaSi2O5", "space_group": "Pnma", "lattice_lengths_A": [13.518, 7.658, 4.581], "face": "(100)", "cells_in_the_ending": 1, "outer_planes_before_relaxing": "Ba, O₂ at 0.6 Å, Si₂O at 1.8 Å, O₂ at 2.4 Å", "on_the_relaxed_bare_face": "each element's outermost atom lies at a depth of 0.0 Å for Ba, 0.3 Å for O and 1.5 Å for Si", "note": "The lattice lengths are the unstrained crystal's, and the bare levels the strained film's.", "hse06_gap_eV": 6.68, "r2scan_rvv10_gap_without_spin_orbit_coupling_eV": 5.45, "spin_orbit_coupling_included": true, "bare_ionisation_energy_eV": 6.41, "bare_electron_affinity_eV": -0.27}, "fit": "2 cells of BaSi₂O₅(100) on 4 of CdTe(111)B, with [011] along [10-1], in 73.8 Å² and 144 atoms; the film is strained by +4.4% and +0.8% in the plane and −1.6% along its normal", "values": {"valence_offset_eV": -3.08, "conduction_offset_eV": 2.31, "work_of_separation_J_per_m2": 0.71, "shortest_distance_across_A": 2.23, "interface_dipole_eV": -1.91, "alignment": "straddling (type I), with the lower conduction edge in CdTe and the higher valence edge in CdTe"}, "standard_errors": {}, "definitions": {"valence_offset_eV": "The film's valence edge less the substrate's.", "conduction_offset_eV": "The film's conduction edge less the substrate's.", "work_of_separation_J_per_m2": "The energy to part the interface into two relaxed slabs, with the film still strained.", "shortest_distance_across_A": "The shortest distance between an atom of the substrate and one of the film.", "interface_dipole_eV": "How far joining raises the film's levels against the substrate's, from where a common vacuum level puts them."}, "search": ["the learned potential PET-MAD, with D3's dispersion, relaxed 32 placings of 2 pairs of endings, and has a work of separation of 0.72 J/m² for this one", "CdTe(111)B is made neutral by a partly filled outer plane, and ends, before relaxing and in 4 cells of its face, in Cd, Te₄ at 2.8 Å", "BaSi₂O₅ ends, before relaxing and in one cell of its face, in Ba, O₂ at 0.6 Å, Si₂O at 1.8 Å, O₂ at 2.4 Å"], "other_endings": ["in the same DFT with CdTe ending in Te₃, Cd₄ at 0.9 Å, which ranks 0.64 J/m² behind: valence offset −1.01 eV, conduction offset +4.38 eV, dipole −0.56 eV and work of separation 0.20 J/m², with a bare ionisation energy of 5.96 eV for CdTe and O–Te nearest across (its joined cell's furthest atom, of Cd, moved 0.77 Å)"], "bonding": "shortest distance across 2.23 Å (O–Cd, the film's atom first); contacts within 1.17 times their covalent radii and 0.7 Å of both atoms' shortest: O–Cd 2.7 per nm² at 2.23–2.26 Å, Ba–Te 5.4 per nm² at 3.60–3.72 Å, Ba–Cd 1.4 per nm² at 4.11 Å", "structure": {"cell_A": [[9.23, 0.0, 0.0], [4.615, 7.994, 0.0], [0.0, 0.0, 53.76]], "symbols": "Cd Cd Cd Te Te Te Te Cd Cd Cd Cd Te Te Te Te Cd Cd Cd Cd Te Te Te Te Cd Cd Cd Cd Te Te Te Te Cd Cd Cd Cd Te Te Te Te Cd Cd Cd Cd Te Te Te Te Cd Ba O O O Si Si O O O O Si Si O O O Ba Ba O O O Si Si O O O O Si Si O O O Ba Ba O O O Si Si O O O O Si Si O O O Ba Ba O O O Si Si O O O O Si Si O O O Ba Ba O O O Si Si O O O O Si Si O O O Ba Ba O O O Si Si O O O O Si Si O O O Ba", "substrate_atoms": 48, "positions_from_the_learned_potential_A": [[13.67, 7.9, 6.84], [11.54, 4.22, 6.84], [9.43, 7.89, 6.84], [2.32, 1.34, 6.89], [4.87, 5.19, 6.86], [6.93, 1.64, 6.86], [8.97, 5.19, 6.85], [2.31, 1.33, 9.73], [4.63, 5.32, 9.68], [6.92, 1.35, 9.69], [9.22, 5.32, 9.68], [4.62, 2.66, 10.65], [6.92, 6.66, 10.65], [9.23, 2.66, 10.65], [11.54, 6.66, 10.65], [4.62, 2.66, 13.48], [6.92, 6.66, 13.48], [9.23, 2.66, 13.48], [11.54, 6.66, 13.48], [6.92, 4.0, 14.42], [4.62, -0.0, 14.42], [2.31, 4.0, 14.42], [0.0, 0.0, 14.42], [6.92, 4.0, 17.25], [4.62, -0.0, 17.25], [2.31, 4.0, 17.25], [0.0, 0.0, 17.25], [9.23, 5.33, 18.19], [6.92, 1.33, 18.19], [4.62, 5.33, 18.19], [2.31, 1.33, 18.19], [9.23, 5.33, 21.02], [6.92, 1.33, 21.02], [4.62, 5.33, 21.02], [2.31, 1.33, 21.02], [11.55, 6.66, 21.93], [9.23, 2.66, 21.85], [6.91, 6.66, 22.06], [4.62, 2.66, 21.91], [11.68, 6.68, 24.76], [9.34, 2.71, 24.63], [6.99, 6.79, 24.96], [4.69, 2.67, 24.72], [9.21, 0.15, 25.91], [2.37, 3.99, 25.69], [4.75, 0.02, 25.75], [6.99, 3.98, 25.75], [7.87, 2.08, 27.65], [5.67, 5.89, 46.92], [8.07, 4.9, 46.65], [5.31, 3.33, 46.64], [10.58, 5.38, 45.67], [11.78, 6.46, 45.41], [9.06, 4.87, 45.42], [6.82, 7.29, 44.93], [3.89, 5.61, 44.93], [8.57, 5.63, 44.04], [11.35, 7.26, 44.04], [4.43, 4.83, 43.59], [7.22, 6.43, 43.59], [5.99, 5.33, 43.4], [7.48, 7.24, 42.27], [5.91, 1.03, 42.26], [10.26, 5.91, 41.75], [5.45, 6.26, 40.56], [8.22, 4.94, 40.04], [5.18, 3.15, 40.05], [9.69, 6.89, 38.96], [11.26, 7.34, 38.72], [8.51, 5.76, 38.72], [7.14, 6.52, 38.26], [4.37, 4.92, 38.27], [8.98, 4.92, 37.39], [11.75, 6.53, 37.39], [3.9, 5.76, 36.94], [6.64, 7.34, 36.93], [5.07, 6.89, 36.7], [7.48, 7.15, 35.61], [5.91, 0.95, 35.61], [10.06, 6.26, 35.1], [5.64, 5.91, 33.91], [8.13, 4.96, 33.38], [5.21, 3.28, 33.38], [10.51, 5.28, 32.25], [11.7, 6.39, 32.03], [8.96, 4.78, 32.05], [6.77, 7.3, 31.6], [3.86, 5.64, 31.61], [8.37, 5.47, 30.69], [11.2, 7.21, 30.67], [4.37, 4.89, 30.23], [7.14, 6.48, 30.22], [5.83, 5.55, 29.89], [7.74, 7.36, 29.06], [6.26, 1.22, 28.93], [10.14, 5.71, 28.56], [7.98, 1.9, 46.92], [1.15, 0.91, 46.65], [12.24, 7.33, 46.64], [3.66, 1.38, 45.67], [4.86, 2.46, 45.41], [2.14, 0.87, 45.42], [9.13, 3.29, 44.93], [6.2, 1.61, 44.93], [1.65, 1.64, 44.04], [4.42, 3.26, 44.04], [6.73, 0.84, 43.59], [9.52, 2.43, 43.59], [8.3, 1.34, 43.4], [9.79, 3.24, 42.27], [3.6, 5.03, 42.26], [3.33, 1.91, 41.75], [7.75, 2.27, 40.56], [1.29, 0.95, 40.04], [12.1, 7.15, 40.05], [2.77, 2.89, 38.96], [4.34, 3.35, 38.72], [1.59, 1.76, 38.72], [9.44, 2.53, 38.26], [6.67, 0.92, 38.27], [2.06, 0.92, 37.39], [4.83, 2.53, 37.39], [6.2, 1.76, 36.94], [8.95, 3.35, 36.93], [7.38, 2.89, 36.7], [9.79, 3.15, 35.61], [3.6, 4.95, 35.61], [3.14, 2.27, 35.1], [7.95, 1.92, 33.91], [1.33, 1.08, 33.34], [11.96, 7.25, 33.32], [3.77, 1.34, 32.27], [4.96, 2.46, 32.06], [2.21, 0.87, 32.04], [9.04, 3.19, 31.64], [6.31, 1.63, 31.63], [1.76, 1.74, 30.7], [4.62, 3.32, 30.7], [6.87, 0.8, 30.35], [9.48, 2.29, 30.36], [8.49, 0.99, 30.38], [9.47, 3.02, 28.94], [3.29, 4.81, 29.09], [3.51, 1.91, 28.56]], "relaxed_positions_A": [[13.67, 7.9, 6.84], [11.54, 4.22, 6.84], [9.43, 7.89, 6.84], [2.32, 1.34, 6.89], [4.87, 5.19, 6.86], [6.93, 1.64, 6.86], [8.97, 5.19, 6.85], [2.31, 1.33, 9.73], [4.63, 5.32, 9.68], [6.92, 1.35, 9.69], [9.22, 5.32, 9.68], [4.62, 2.66, 10.65], [6.92, 6.66, 10.65], [9.23, 2.66, 10.65], [11.54, 6.66, 10.65], [4.62, 2.66, 13.48], [6.92, 6.66, 13.48], [9.23, 2.66, 13.48], [11.54, 6.66, 13.48], [6.92, 4.0, 14.42], [4.62, 0.0, 14.42], [2.31, 4.0, 14.42], [0.0, 0.0, 14.42], [6.92, 4.0, 17.25], [4.62, 0.0, 17.25], [2.31, 4.0, 17.25], [0.0, 0.0, 17.25], [9.23, 5.33, 18.19], [6.92, 1.33, 18.19], [4.62, 5.33, 18.19], [2.31, 1.33, 18.19], [9.23, 5.33, 21.02], [6.92, 1.33, 21.02], [4.62, 5.33, 21.02], [2.31, 1.33, 21.02], [11.55, 6.66, 21.93], [9.23, 2.66, 21.87], [6.91, 6.66, 22.06], [4.62, 2.66, 21.91], [11.68, 6.66, 24.74], [9.3, 2.68, 24.65], [7.0, 6.84, 24.93], [4.7, 2.68, 24.7], [9.2, 0.11, 25.96], [2.35, 3.97, 25.68], [4.77, 0.03, 25.75], [6.98, 4.02, 25.78], [7.85, 2.09, 27.65], [5.67, 5.9, 46.91], [8.07, 4.91, 46.64], [5.31, 3.34, 46.63], [10.58, 5.38, 45.66], [11.78, 6.46, 45.4], [9.06, 4.88, 45.41], [6.82, 7.29, 44.92], [3.89, 5.62, 44.91], [8.57, 5.64, 44.03], [11.34, 7.26, 44.02], [4.42, 4.84, 43.57], [7.22, 6.44, 43.58], [5.99, 5.34, 43.39], [7.48, 7.24, 42.25], [5.91, 1.03, 42.25], [10.25, 5.92, 41.73], [5.44, 6.27, 40.54], [8.21, 4.95, 40.03], [5.18, 3.16, 40.03], [9.69, 6.89, 38.95], [11.26, 7.35, 38.71], [8.51, 5.76, 38.71], [7.13, 6.53, 38.25], [4.36, 4.93, 38.25], [8.98, 4.93, 37.38], [11.75, 6.53, 37.38], [3.89, 5.76, 36.92], [6.64, 7.35, 36.92], [5.07, 6.9, 36.68], [7.48, 7.16, 35.59], [5.91, 0.95, 35.6], [10.06, 6.27, 35.08], [5.64, 5.92, 33.89], [8.13, 4.96, 33.38], [5.21, 3.28, 33.39], [10.52, 5.28, 32.27], [11.71, 6.4, 32.04], [8.97, 4.79, 32.06], [6.77, 7.3, 31.61], [3.87, 5.65, 31.61], [8.4, 5.49, 30.7], [11.19, 7.21, 30.68], [4.38, 4.89, 30.24], [7.15, 6.48, 30.23], [5.85, 5.52, 29.91], [7.74, 7.37, 29.06], [6.26, 1.22, 28.95], [10.15, 5.71, 28.54], [7.98, 1.9, 46.91], [1.15, 0.91, 46.64], [12.23, 7.34, 46.63], [3.66, 1.39, 45.66], [4.85, 2.46, 45.4], [2.13, 0.88, 45.41], [9.13, 3.3, 44.92], [6.19, 1.62, 44.91], [1.65, 1.64, 44.03], [4.42, 3.27, 44.02], [6.73, 0.84, 43.57], [9.52, 2.44, 43.58], [8.3, 1.34, 43.39], [9.79, 3.25, 42.25], [3.6, 5.03, 42.25], [3.33, 1.92, 41.73], [7.75, 2.27, 40.54], [1.29, 0.95, 40.03], [12.1, 7.16, 40.03], [2.77, 2.9, 38.95], [4.34, 3.35, 38.71], [1.59, 1.77, 38.71], [9.44, 2.53, 38.25], [6.67, 0.93, 38.25], [2.06, 0.93, 37.38], [4.82, 2.54, 37.38], [6.2, 1.77, 36.92], [8.95, 3.35, 36.92], [7.38, 2.9, 36.68], [9.79, 3.16, 35.59], [3.6, 4.95, 35.6], [3.13, 2.27, 35.08], [7.95, 1.92, 33.89], [1.32, 1.08, 33.34], [11.97, 7.26, 33.33], [3.76, 1.34, 32.29], [4.95, 2.47, 32.07], [2.2, 0.88, 32.05], [9.04, 3.2, 31.64], [6.3, 1.63, 31.65], [1.75, 1.74, 30.7], [4.6, 3.31, 30.72], [6.87, 0.8, 30.36], [9.48, 2.29, 30.36], [8.49, 0.99, 30.41], [9.45, 3.02, 28.95], [3.3, 4.82, 29.09], [3.51, 1.91, 28.56]], "largest_force_eV_per_A": 0.062}, "notes_on_the_results": {"warnings": ["CdTe's bare levels, and so the dipole, are those of its partly filled plane, and may be far from a real surface's. So may the line-up, where the crystals hardly bond.", "The joined cell has rearranged, moving an atom of Cd in CdTe by 2.3 Å, and another search could end elsewhere.", "Alone, the slab of CdTe has rearranged, moving an atom of Cd by 3.2 Å. Its bare levels are that slab's, and the work is measured against it."]}, "run_times": ["structure search with the learned potential PET-MAD and D3 (144 atoms): 579 s on 16 vCPUs (AMD EPYC).", "r²SCAN+rVV10 potentials and edges of a bulk crystal in our DFT code, 2 runs (2 to 32 atoms): 4 to 9 s each on 16 vCPUs (AMD EPYC).", "HSE06 band edges of a bulk crystal in our DFT code (2 atoms): 9 s on 16 vCPUs (AMD EPYC).", "HSE06 band edges of a bulk crystal in our DFT code (32 atoms): 20 s on 60 vCPUs (Intel Xeon).", "r²SCAN+rVV10 relaxation of a slab in our DFT code, 5 runs (48 to 144 atoms): 42 to 408 s each on 16 vCPUs (AMD EPYC, Intel Xeon).", "r²SCAN+rVV10 single point of a slab in our DFT code, 5 runs (48 to 144 atoms): 68 to 386 s each on 16 vCPUs (AMD EPYC)."]}